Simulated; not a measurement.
{"material": "Fd-3m Gd₂Ti₂O₇(110) on Cmc2₁ BaMgF₄(010)", "family": "junctions of semiconductors and insulators", "design": {"substrate": "BaMgF4", "film": "Gd2Ti2O7", "fit": 1}, "method": "One abrupt interface between two stoichiometric slabs in vacuum, at 0 K, with the film strained to the substrate. Indices are on the axes of each space group's standard setting. Each crystal was relaxed beforehand in r²SCAN+rVV10 in VASP. The learned potential PET-MAD ranked its faces and endings, and with D3 chose the arrangement, and but for magnetic metals and some other magnets set the film's thinning and inner displacements and each slab's far face, which DFT holds as they are. r²SCAN+rVV10 in our DFT code (PAW, 480 eV, dipole correction) relaxed up to 6 Å on each side of the interface, and the same atoms of each slab alone, for up to three pairs of endings. The values are those of the pair with the highest work of separation less the cost of its two cuts, which is the potential's less what the bare slabs gain in DFT. Band edges are those of the unstrained bulk crystals in HSE06, plus any spin–orbit shift from r²SCAN in VASP, lined up by the atoms' potentials in each slab's middle, and followed to the interface along any field there.", "check_against_measurements": {"summary": "The valence offsets were compared with published measurements on 103 pairs, whatever face was measured, and the conduction offsets on 40, many of them derived from measured gaps. They were 0.91 and 0.93 eV off (root mean square). Half of the valence offsets were within 0.38 eV, but 19 missed by over 1 eV, and the worst by 3.9 eV. Sorted afterwards, those with a face that is said to be made neutral by a partly filled plane, or with a warning of a field, did no better than predicting no change, and those with a gap of over 6 eV were about 1.2 eV off. The work and the dipole are unchecked. About a fifth of the library was added after this comparison: most of its magnets, ordered alloys and semimetals, every crystal of over 24 atoms, and those with Pr, Nd or a noble gas.", "properties": {"valence offset": {"bar": "missed, with a mean error in a change of 0.92 eV, against a bar of 0.35 and 1.76 for predicting no change", "least_change_taken_as_resolved": "0.95 eV"}, "conduction offset": {"bar": "missed, with a mean error in a change of 0.70 eV, against a bar of 0.35 and 1.42 for predicting no change", "least_change_taken_as_resolved": "0.95 eV"}}}, "known_limit": "Where our DFT code holds a lanthanide's 4f shell in the core, it uses pslibrary's PAW files with an added f projector. That projector was set by agreement with VASP, so a repeat in VASP isn't wholly independent. Our DFT code often warns that a k-mesh, which is shifted off Γ, lacks the crystal's symmetry. For 107 bulk crystals with that warning, the HSE06 gaps were within 0.1 eV of VASP's. Its effect on the slabs is untested.", "warnings": ["The 4f electrons of Gd are held in the core, as for a trivalent atom, by pslibrary's PAW files with an added f projector that was set by agreement with VASP.", "Nothing tests how far the two crystals would react in time, or whether this interface could be grown. Other faces, endings or oxygen contents can give very different values."], "caution": "Some of these results are doubtful; see the notes after them.", "substrate": {"formula": "BaMgF4", "space_group": "Cmc2_1", "lattice_lengths_A": [4.108, 14.245, 5.765], "face": "(010)", "cells_in_the_ending": 1, "outer_planes_before_relaxing": "F, F at 0.4 Å, Ba at 0.7 Å, MgF at 1.6 Å", "on_the_relaxed_bare_face": "each element's outermost atom lies at a depth of 0.0 Å for F, 0.9 Å for Ba and 1.4 Å for Mg", "hse06_gap_eV": 9.46, "r2scan_rvv10_gap_without_spin_orbit_coupling_eV": 8.11, "spin_orbit_coupling_included": true, "bare_ionisation_energy_eV": 10.08, "bare_electron_affinity_eV": 0.61}, "film": {"formula": "Gd2Ti2O7", "space_group": "Fd-3m", "lattice_lengths_A": [10.132, 10.132, 10.132], "face": "(110)", "cells_in_the_ending": 1, "outer_planes_before_relaxing": "O₂, GdTi at 0.3 Å, O₂ at 0.7 Å, Gd₂Ti₂O₆ at 2.1 Å (the cut goes through a plane of O₄, and leaves it partly filled, with O₂)", "on_the_relaxed_bare_face": "each element's outermost atom lies at a depth of 0.0 Å for O, 0.3 Å for Gd and 0.4 Å for Ti", "note": "The lattice lengths are the unstrained crystal's, and the bare levels the strained film's.", "hse06_gap_eV": 4.49, "r2scan_rvv10_gap_without_spin_orbit_coupling_eV": 3.29, "spin_orbit_coupling_included": true, "bare_ionisation_energy_eV": 6.92, "bare_electron_affinity_eV": 2.43}, "fit": "1 cell of Gd₂Ti₂O₇(110) on 3 of BaMgF₄(010), with [1-10] along [10-1], in 71.1 Å² and 240 atoms; the film is strained by −0.7% and −1.5% in the plane and +0.9% along its normal", "values": {"valence_offset_eV": 2.48, "conduction_offset_eV": -2.49, "work_of_separation_J_per_m2": 0.74, "shortest_distance_across_A": 2.14, "interface_dipole_eV": -0.68, "alignment": "straddling (type I), with the lower conduction edge in Gd₂Ti₂O₇ and the higher valence edge in Gd₂Ti₂O₇"}, "standard_errors": {}, "definitions": {"valence_offset_eV": "The film's valence edge less the substrate's.", "conduction_offset_eV": "The film's conduction edge less the substrate's.", "work_of_separation_J_per_m2": "The energy to part the interface into two relaxed slabs, with the film still strained.", "shortest_distance_across_A": "The shortest distance between an atom of the substrate and one of the film.", "interface_dipole_eV": "How far joining raises the film's levels against the substrate's, from where a common vacuum level puts them."}, "search": ["the learned potential PET-MAD, with D3's dispersion, relaxed 32 placings, and has a work of separation of 0.81 J/m² for this one", "BaMgF₄ ends, before relaxing and in one cell of its face, in F, F at 0.4 Å, Ba at 0.7 Å, MgF at 1.6 Å", "Gd₂Ti₂O₇ ends, before relaxing and in one cell of its face, in O₂, GdTi at 0.3 Å, O₂ at 0.7 Å, Gd₂Ti₂O₆ at 2.1 Å (the cut goes through a plane of O₄, and leaves it partly filled, with O₂)", "the potential has no spin, and was given Y in place of Gd"], "other_endings": [], "bonding": "shortest distance across 2.14 Å (Ti–F, the film's atom first); contacts within 1.17 times their covalent radii and 0.7 Å of both atoms' shortest: Ti–F 1.4 per nm² at 2.14 Å, Gd–F 2.8 per nm² at 2.28–2.29 Å, O–Ba 7.0 per nm² at 2.76–3.24 Å", "structure": {"cell_A": [[4.108, 5.765, 0.0], [-8.217, 5.765, 0.0], [0.0, 0.0, 57.6]], "symbols": "F F Ba Mg F F F F Mg Ba F F F F Ba Mg F F F F Mg Ba F F F F Ba Mg F F F F Mg Ba F F F F Ba Mg F F F F Mg Ba F F F F Ba Mg F F F F Mg Ba F F F F Ba Mg F F F F Mg Ba F F F F Ba Mg F F F F Mg Ba F F F F Ba Mg F F F F Mg Ba F F F F Ba Mg F F F F Mg Ba F F O O Gd Ti O O Gd Gd Ti Ti O O O O O O O O O O Gd Gd Ti Ti O O O O Gd Gd Ti Ti O O O O O O O O O O Gd Gd Ti Ti O O O O Gd Gd Ti Ti O O O O O O O O O O Gd Gd Ti Ti O O O O Gd Gd Ti Ti O O O O O O O O O O Gd Gd Ti Ti O O O O Gd Gd Ti Ti O O O O O O O O O O Gd Gd Ti Ti O O O O Gd Gd Ti Ti O O O O O O O O Gd Ti O O", "substrate_atoms": 108, "positions_from_the_learned_potential_A": [[-2.05, 10.08, 7.14], [-2.05, 7.2, 7.51], [-4.11, 8.66, 8.0], [-6.16, 5.61, 8.58], [-4.11, 11.34, 8.75], [-2.05, 9.65, 9.66], [-2.05, 6.73, 10.21], [-4.11, 8.43, 11.04], [-2.05, 8.46, 11.18], [-4.11, 11.52, 12.01], [-2.05, 9.96, 12.37], [-2.05, 7.28, 12.74], [-4.11, 10.16, 14.26], [-0.0, 7.08, 14.63], [-2.05, 8.63, 14.98], [-4.11, 11.33, 15.81], [-6.16, 5.54, 15.93], [-4.11, 9.58, 16.74], [-4.11, 6.7, 17.38], [-2.05, 8.42, 18.18], [-4.11, 8.45, 18.31], [-6.16, 5.75, 19.13], [-4.11, 9.96, 19.49], [-0.0, 7.28, 19.86], [-6.16, 4.4, 21.38], [-2.05, 7.08, 21.75], [-4.1, 8.63, 22.09], [-6.18, 5.59, 23.0], [-4.11, 11.32, 22.95], [-2.2, 9.58, 23.86], [-2.03, 6.72, 24.5], [-0.0, 8.55, 24.99], [-1.96, 8.53, 25.46], [-4.01, 5.93, 27.15], [-6.06, 4.37, 26.63], [-1.53, 7.32, 26.94], [2.05, 4.31, 7.14], [-6.16, 7.2, 7.51], [-0.0, 2.89, 8.0], [2.06, 5.61, 8.58], [-0.0, 5.57, 8.75], [2.05, 3.89, 9.66], [-6.16, 6.73, 10.21], [0.0, 2.66, 11.04], [-6.16, 8.46, 11.18], [0.0, 5.75, 12.01], [2.05, 4.2, 12.37], [-6.16, 7.28, 12.74], [0.0, 4.4, 14.26], [-4.11, 7.08, 14.63], [-6.16, 8.63, 14.98], [0.0, 5.57, 15.81], [2.05, 5.54, 15.93], [0.0, 3.82, 16.74], [0.0, 0.94, 17.38], [-6.16, 8.42, 18.18], [0.0, 2.69, 18.31], [2.05, 5.75, 19.13], [0.0, 4.2, 19.49], [-4.11, 7.28, 19.86], [2.05, 4.4, 21.38], [-6.16, 7.08, 21.75], [0.01, 2.85, 22.08], [2.13, 5.57, 22.92], [0.04, 5.56, 22.98], [2.01, 3.81, 23.95], [-6.22, 6.78, 24.57], [-3.96, 8.26, 25.61], [-5.92, 8.43, 25.58], [0.02, 0.27, 26.75], [2.29, 4.32, 26.53], [-6.08, 7.38, 27.21], [-2.05, 4.31, 7.14], [2.05, 7.2, 7.51], [-4.11, 2.89, 8.0], [-2.05, 5.61, 8.58], [-4.11, 5.57, 8.75], [-2.05, 3.89, 9.66], [2.05, 6.73, 10.21], [0.0, 8.43, 11.04], [-2.05, 2.69, 11.18], [-4.11, 5.75, 12.01], [-2.05, 4.2, 12.37], [-2.05, 1.51, 12.74], [-4.11, 4.4, 14.26], [-0.0, 1.32, 14.63], [-2.05, 2.87, 14.98], [-4.11, 5.57, 15.81], [-2.05, 5.54, 15.93], [-4.11, 3.82, 16.74], [0.0, 6.7, 17.38], [-2.05, 2.66, 18.18], [0.0, 8.45, 18.31], [-2.05, 5.75, 19.13], [-4.11, 4.2, 19.49], [-0.0, 1.51, 19.86], [-2.05, 4.4, 21.38], [2.05, 7.08, 21.75], [-0.03, 8.64, 22.12], [-2.13, 5.59, 22.93], [-4.13, 5.52, 22.99], [-1.89, 3.89, 23.97], [2.12, 6.69, 24.51], [-0.14, 2.62, 25.58], [-2.23, 2.63, 25.46], [0.03, 5.28, 25.64], [-2.11, 4.14, 26.76], [1.24, 7.18, 26.9], [-6.0, 4.73, 50.45], [-3.69, 7.95, 50.46], [-6.04, 7.17, 50.14], [-3.6, 9.79, 50.1], [2.58, 3.75, 49.9], [0.08, 0.26, 49.92], [-2.82, 7.09, 48.49], [-4.89, 4.2, 48.48], [1.53, 4.14, 48.42], [-0.63, 1.12, 48.43], [-5.03, 6.48, 48.43], [-0.81, 7.83, 48.51], [1.78, 6.02, 48.53], [0.59, 2.53, 48.86], [-3.15, 9.48, 48.38], [-2.62, 4.77, 48.57], [2.51, 3.6, 46.98], [0.08, 4.65, 47.13], [-1.6, 2.3, 47.14], [0.22, 0.38, 47.0], [0.38, 7.01, 46.95], [-5.71, 6.96, 46.46], [-3.73, 9.89, 46.52], [-1.82, 4.23, 46.99], [-6.05, 4.62, 46.31], [-3.62, 3.73, 46.36], [-1.95, 6.06, 46.36], [-3.61, 8.04, 46.31], [-0.77, 1.38, 44.89], [1.19, 4.19, 44.91], [-4.74, 4.1, 44.87], [-2.68, 7.0, 44.87], [1.29, 6.37, 44.95], [1.32, 2.01, 44.84], [-4.44, 6.06, 44.85], [-1.1, 8.04, 44.85], [-1.08, 3.7, 44.89], [-4.48, 10.42, 44.9], [-3.58, 3.69, 43.43], [-6.02, 4.61, 43.43], [-3.58, 8.01, 43.43], [-1.91, 6.05, 43.43], [-5.82, 7.03, 43.09], [0.34, 7.03, 43.09], [-1.72, 4.15, 43.09], [-3.77, 9.92, 43.1], [0.15, 4.61, 42.76], [2.58, 3.69, 42.76], [0.14, 0.28, 42.76], [-1.52, 2.25, 42.76], [-2.74, 7.03, 41.29], [-4.8, 4.15, 41.29], [1.36, 4.15, 41.29], [-0.69, 1.27, 41.28], [-4.81, 6.32, 41.29], [-0.68, 7.74, 41.29], [1.73, 6.06, 41.28], [1.0, 2.24, 41.29], [-3.11, 9.44, 41.29], [-2.38, 4.62, 41.29], [2.58, 3.69, 39.81], [0.15, 4.61, 39.82], [-1.52, 2.25, 39.82], [0.14, 0.28, 39.82], [0.34, 7.03, 39.48], [-5.82, 7.03, 39.48], [-3.77, 9.91, 39.48], [-1.72, 4.15, 39.48], [-6.02, 4.61, 39.14], [-3.59, 3.69, 39.15], [-1.91, 6.05, 39.14], [-3.58, 8.01, 39.14], [-0.69, 1.27, 37.67], [1.36, 4.15, 37.67], [-4.8, 4.15, 37.67], [-2.74, 7.03, 37.67], [1.35, 6.32, 37.67], [1.37, 1.97, 37.67], [-4.43, 6.06, 37.67], [-1.06, 8.0, 37.67], [-1.06, 3.68, 37.67], [-4.43, 10.39, 37.67], [-3.58, 3.69, 36.2], [-6.02, 4.61, 36.2], [-3.58, 8.01, 36.2], [-1.91, 6.05, 36.2], [-5.82, 7.03, 35.86], [0.34, 7.03, 35.86], [-1.72, 4.15, 35.86], [-3.77, 9.92, 35.86], [0.15, 4.61, 35.53], [2.58, 3.69, 35.53], [0.14, 0.28, 35.53], [-1.52, 2.25, 35.53], [-2.83, 7.15, 34.09], [-4.94, 4.18, 34.08], [1.43, 4.12, 34.08], [-0.63, 1.24, 34.11], [-4.86, 6.36, 34.02], [-0.73, 7.77, 34.11], [1.72, 6.06, 34.1], [0.97, 2.27, 34.08], [-3.13, 9.46, 34.07], [-2.44, 4.65, 34.05], [2.55, 3.79, 32.59], [0.12, 4.63, 32.64], [-1.56, 2.29, 32.67], [0.1, 0.29, 32.6], [0.44, 6.95, 32.46], [-5.82, 7.02, 32.05], [-3.88, 10.0, 31.96], [-1.66, 4.15, 32.41], [-6.08, 4.65, 31.84], [-3.67, 3.59, 31.97], [-1.85, 6.17, 32.0], [-3.72, 8.05, 31.85], [-0.77, 1.38, 30.62], [1.28, 4.24, 30.4], [-4.66, 4.12, 30.55], [-2.74, 6.89, 30.59], [1.13, 6.51, 30.47], [1.25, 2.11, 30.51], [-4.46, 6.01, 30.33], [-1.59, 8.34, 30.09], [-1.14, 3.75, 30.59], [-4.64, 10.56, 30.35], [-3.55, 3.64, 29.06], [-2.1, 5.98, 29.13], [-0.13, 7.16, 28.71], [-1.5, 3.9, 28.78], [0.11, 4.8, 28.45], [-1.06, 2.17, 28.55]], "relaxed_positions_A": [[-2.05, 10.08, 7.14], [-2.05, 7.2, 7.51], [-4.11, 8.66, 8.0], [-6.16, 5.61, 8.58], [-4.11, 11.34, 8.75], [-2.05, 9.65, 9.66], [-2.05, 6.73, 10.21], [-4.11, 8.43, 11.04], [-2.05, 8.46, 11.18], [-4.11, 11.52, 12.01], [-2.05, 9.96, 12.37], [-2.05, 7.28, 12.74], [-4.11, 10.16, 14.26], [0.0, 7.08, 14.63], [-2.05, 8.63, 14.98], [-4.11, 11.33, 15.81], [-6.16, 5.54, 15.93], [-4.11, 9.58, 16.74], [-4.11, 6.7, 17.38], [-2.05, 8.42, 18.18], [-4.11, 8.45, 18.31], [-6.16, 5.75, 19.13], [-4.11, 9.96, 19.49], [0.0, 7.28, 19.86], [-6.16, 4.4, 21.38], [-2.05, 7.08, 21.75], [-4.1, 8.64, 22.07], [-6.17, 5.59, 22.99], [-4.11, 11.32, 22.96], [-2.22, 9.57, 23.85], [-2.06, 6.71, 24.5], [-0.01, 8.51, 24.94], [-1.97, 8.52, 25.45], [-4.02, 5.95, 27.2], [-6.05, 4.37, 26.61], [-1.55, 7.32, 26.94], [2.05, 4.31, 7.14], [-6.16, 7.2, 7.51], [-0.0, 2.89, 8.0], [2.06, 5.61, 8.58], [-0.0, 5.57, 8.75], [2.05, 3.89, 9.66], [-6.16, 6.73, 10.21], [0.0, 2.66, 11.04], [-6.16, 8.46, 11.18], [0.0, 5.75, 12.01], [2.05, 4.2, 12.37], [-6.16, 7.28, 12.74], [0.0, 4.4, 14.26], [-4.11, 7.08, 14.63], [-6.16, 8.63, 14.98], [0.0, 5.57, 15.81], [2.05, 5.54, 15.93], [0.0, 3.82, 16.74], [0.0, 0.94, 17.38], [-6.16, 8.42, 18.18], [0.0, 2.69, 18.31], [2.05, 5.75, 19.13], [0.0, 4.2, 19.49], [-4.11, 7.28, 19.86], [2.05, 4.4, 21.38], [-6.16, 7.08, 21.75], [0.01, 2.86, 22.07], [2.13, 5.57, 22.92], [0.04, 5.57, 22.99], [2.0, 3.8, 23.94], [-6.24, 6.76, 24.58], [-3.98, 8.28, 25.62], [-5.95, 8.43, 25.57], [0.03, 0.24, 26.6], [2.26, 4.33, 26.52], [-6.11, 7.38, 27.2], [-2.05, 4.31, 7.14], [2.05, 7.2, 7.51], [-4.11, 2.89, 8.0], [-2.05, 5.61, 8.58], [-4.11, 5.57, 8.75], [-2.05, 3.89, 9.66], [2.05, 6.73, 10.21], [0.0, 8.43, 11.04], [-2.05, 2.69, 11.18], [-4.11, 5.75, 12.01], [-2.05, 4.2, 12.37], [-2.05, 1.51, 12.74], [-4.11, 4.4, 14.26], [0.0, 1.32, 14.63], [-2.05, 2.87, 14.98], [-4.11, 5.57, 15.81], [-2.05, 5.54, 15.93], [-4.11, 3.82, 16.74], [0.0, 6.7, 17.38], [-2.05, 2.66, 18.18], [0.0, 8.45, 18.31], [-2.05, 5.75, 19.13], [-4.11, 4.2, 19.49], [0.0, 1.51, 19.86], [-2.05, 4.4, 21.38], [2.05, 7.08, 21.75], [-0.03, 8.64, 22.11], [-2.14, 5.59, 22.93], [-4.14, 5.52, 22.98], [-1.89, 3.89, 23.96], [2.15, 6.68, 24.52], [-0.12, 2.64, 25.55], [-2.24, 2.64, 25.45], [0.01, 5.3, 25.64], [-2.13, 4.15, 26.76], [1.23, 7.19, 26.87], [-5.98, 4.72, 50.53], [-3.67, 7.94, 50.54], [-6.02, 7.16, 50.22], [-3.58, 9.78, 50.18], [2.6, 3.74, 49.98], [0.1, 0.25, 50.0], [-2.8, 7.08, 48.56], [-4.87, 4.19, 48.56], [1.55, 4.14, 48.5], [-0.61, 1.12, 48.5], [-5.01, 6.47, 48.51], [-0.8, 7.82, 48.59], [1.8, 6.01, 48.6], [0.61, 2.52, 48.93], [-3.14, 9.47, 48.46], [-2.6, 4.76, 48.64], [2.53, 3.59, 47.06], [0.09, 4.65, 47.21], [-1.58, 2.29, 47.22], [0.24, 0.37, 47.07], [0.39, 7.0, 47.02], [-5.69, 6.95, 46.54], [-3.72, 9.89, 46.59], [-1.81, 4.22, 47.07], [-6.03, 4.61, 46.39], [-3.6, 3.72, 46.44], [-1.94, 6.06, 46.44], [-3.59, 8.03, 46.39], [-0.76, 1.37, 44.97], [1.21, 4.18, 44.98], [-4.72, 4.1, 44.95], [-2.66, 6.99, 44.95], [1.31, 6.36, 45.03], [1.34, 2.0, 44.92], [-4.42, 6.05, 44.93], [-1.08, 8.03, 44.93], [-1.06, 3.69, 44.97], [-4.46, 10.41, 44.98], [-3.57, 3.68, 43.51], [-6.0, 4.6, 43.51], [-3.56, 8.01, 43.51], [-1.89, 6.04, 43.51], [-5.81, 7.02, 43.17], [0.36, 7.02, 43.17], [-1.7, 4.14, 43.17], [-3.76, 9.91, 43.17], [0.17, 4.6, 42.83], [2.6, 3.68, 42.84], [0.16, 0.28, 42.83], [-1.51, 2.24, 42.83], [-2.73, 7.02, 41.36], [-4.78, 4.14, 41.36], [1.38, 4.14, 41.36], [-0.67, 1.26, 41.36], [-4.79, 6.32, 41.36], [-0.66, 7.73, 41.36], [1.75, 6.05, 41.36], [1.02, 2.23, 41.36], [-3.09, 9.43, 41.36], [-2.36, 4.61, 41.36], [2.6, 3.68, 39.89], [0.17, 4.6, 39.89], [-1.51, 2.24, 39.89], [0.16, 0.28, 39.89], [0.36, 7.02, 39.56], [-5.81, 7.02, 39.55], [-3.75, 9.9, 39.55], [-1.7, 4.14, 39.56], [-6.0, 4.6, 39.22], [-3.57, 3.68, 39.22], [-1.89, 6.04, 39.22], [-3.56, 8.0, 39.22], [-0.67, 1.26, 37.75], [1.38, 4.14, 37.75], [-4.78, 4.14, 37.75], [-2.72, 7.02, 37.75], [1.37, 6.32, 37.75], [1.39, 1.96, 37.75], [-4.41, 6.05, 37.75], [-1.04, 7.99, 37.75], [-1.04, 3.67, 37.75], [-4.41, 10.38, 37.75], [-3.57, 3.68, 36.27], [-6.0, 4.6, 36.28], [-3.56, 8.01, 36.28], [-1.89, 6.04, 36.28], [-5.81, 7.02, 35.94], [0.36, 7.02, 35.94], [-1.7, 4.14, 35.94], [-3.76, 9.91, 35.94], [0.17, 4.6, 35.6], [2.6, 3.68, 35.61], [0.16, 0.28, 35.6], [-1.51, 2.24, 35.6], [-2.8, 7.12, 34.14], [-4.93, 4.17, 34.11], [1.45, 4.1, 34.15], [-0.62, 1.23, 34.17], [-4.85, 6.36, 34.08], [-0.69, 7.75, 34.15], [1.76, 6.04, 34.16], [0.98, 2.26, 34.15], [-3.13, 9.46, 34.15], [-2.38, 4.62, 34.11], [2.58, 3.74, 32.67], [0.15, 4.59, 32.68], [-1.52, 2.27, 32.72], [0.13, 0.28, 32.67], [0.47, 6.93, 32.49], [-5.81, 7.03, 32.11], [-3.87, 9.98, 32.05], [-1.64, 4.13, 32.45], [-6.05, 4.64, 31.92], [-3.62, 3.6, 32.0], [-1.83, 6.13, 32.03], [-3.67, 8.03, 31.93], [-0.75, 1.35, 30.63], [1.29, 4.23, 30.37], [-4.64, 4.13, 30.61], [-2.71, 6.89, 30.64], [1.14, 6.51, 30.47], [1.28, 2.08, 30.49], [-4.43, 6.01, 30.41], [-1.56, 8.34, 30.17], [-1.12, 3.75, 30.61], [-4.62, 10.52, 30.43], [-3.55, 3.68, 29.09], [-2.09, 5.99, 29.17], [-0.11, 7.19, 28.71], [-1.51, 3.9, 28.79], [0.11, 4.79, 28.44], [-1.1, 2.17, 28.55]], "largest_force_eV_per_A": 0.024}, "notes_on_the_results": {"warnings": ["Gd₂Ti₂O₇'s bare levels, and so the dipole, are those of its partly filled plane, and may be far from a real surface's. So may the line-up, where the crystals hardly bond."]}, "run_times": ["structure search with the learned potential PET-MAD and D3 (240 atoms): 830 s on 16 vCPUs (AMD EPYC).", "r²SCAN+rVV10 potentials and edges of a bulk crystal in our DFT code (12 atoms): 6 s on 16 vCPUs (AMD EPYC).", "HSE06 band edges of a bulk crystal in our DFT code (12 atoms): 13 s on 16 vCPUs (AMD EPYC).", "r²SCAN+rVV10 potentials and edges of a bulk crystal in our DFT code (22 atoms): 9 s on 16 vCPUs (AMD EPYC).", "HSE06 band edges of a bulk crystal in our DFT code (22 atoms): 91 s on 60 vCPUs (AMD EPYC).", "r²SCAN+rVV10 relaxation of a slab in our DFT code, 3 runs (132 to 240 atoms): 699 to 4,736 s each on 16 vCPUs (Intel Xeon).", "r²SCAN+rVV10 single point of a slab in our DFT code, 2 runs (132 to 240 atoms): 393 to 2,956 s each on 16 vCPUs (Intel Xeon).", "r²SCAN+rVV10 relaxation of a slab in our DFT code (108 atoms): 140 s on 16 vCPUs (Intel Xeon).", "r²SCAN+rVV10 single point of a slab in our DFT code (108 atoms): 78 s on 16 vCPUs (Intel Xeon)."]}